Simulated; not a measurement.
{"formula": "Y3O2F5", "space_group": "Pnma", "property": "orbital make-up of the electronic states", "method": {"name": "r²SCAN, with Löwdin's projections of the states", "program": "our DFT code", "known_error": "In our tests on 61 crystals, our DFT code and VASP agreed within 0.05 eV on a centre and 1 point on a share nine times in ten, but another choice of orbitals often changes a share by 10 to 60% of itself, and typically moves a centre by 0.1 eV, or by 0.3 for an early metal's d and 0.7 for a metal's p."}, "notes": ["Our DFT code projects the states on free atoms' orbitals, made orthogonal by Löwdin's method, and our own script averages over energy, so counts and shares are approximate.", "A shell's centre is the mean energy of the middle 80% of its filled states, over all its element's atoms, and its marks are the means around their 10% and 90% points. Its count includes its share of the bonds, so a formally empty shell has one too.", "What a shell has below the lowest energy that is counted, as in the 2s bands of N, O and F, is left out, so its count can be short.", "Energies are from the valence-band top, and states are counted down to −12 eV. A shell may have gaps between its marks, so its centre is a mean and needn't be a level. Weight in a distant band can pull a mark far out, and the centre too.", "The shares of the highest filled and the lowest empty state are means over any states that are degenerate with them. Those within 0.3 eV can differ, since a flatter band nearby can outweigh that state.", "The rest of the states lies in shells that aren't named, such as most elements' outer s, or in no orbital, as between the atoms. At the lowest empty state it is so large that the named shells are a poor description. Most metals' empty p shells aren't projected on, so their neighbours' counts and shares take in part of that weight.", "The d shell of Y is wide enough to take in part of the neighbours' states, so its weight in the filled states can be too high.", "The remaining notes are on the crystal's structure and ground state.", "The gap of a halide in r²SCAN is typically 25 to 35% too narrow, by our tests."], "structure": {"cell": {"a": 5.633, "b": 17.103, "c": 5.382}, "sites": [["Y", "4c", 0.2382, 0.25, 0.041], ["Y", "8d", 0.1759, 0.0973, 0.4626], ["O", "8d", 0.0365, 0.6682, 0.7962], ["F", "4c", 0.1156, 0.25, 0.6363], ["F", "8d", 0.112, 0.5132, 0.7168], ["F", "8d", 0.1638, 0.6264, 0.3278]], "relaxed_in": "r²SCAN", "starting_structure": "a guess, made by putting other elements into another crystal's structure, and relaxing or resizing it with learned potentials"}, "values": {"filled_shells": {"Y 4d": {"electrons_per_atom": 1.0, "centre_eV": -2.87, "lower_mark_eV": -4.6, "upper_mark_eV": -0.7}, "O 2p": {"electrons_per_atom": 4.9, "centre_eV": -0.96, "lower_mark_eV": -2.1, "upper_mark_eV": -0.3}, "F 2p": {"electrons_per_atom": 5.6, "centre_eV": -3.53, "lower_mark_eV": -4.6, "upper_mark_eV": -2.3}}, "shares_within_0.3_eV_of_the_valence_band_top_percent": {"O 2p": 86, "Y 4d": 6, "F 2p": 5, "the rest": 3}, "shares_within_0.3_eV_of_the_conduction_band_bottom_percent": {"Y 4d": 82, "F 2p": 4, "O 2p": 2, "the rest": 11}, "shares_of_the_highest_filled_state_percent": {"O 2p": 89, "Y 4d": 5, "F 2p": 4, "the rest": 2}, "shares_of_the_lowest_empty_state_percent": {"Y 4d": 17, "the rest": 83}}, "ground_state": {"method": "r²SCAN", "program": "our DFT code", "energy_above_hull_meV_per_atom": 0, "magnetic_order": "none"}, "run_times": {"this_property": ["Our DFT code, r²SCAN single point with density of states (40 atoms, 75 k-points, 440-point k-mesh for the density of states): 76 s on 16 vCPUs (AMD EPYC)."]}}